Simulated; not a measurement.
{"capacitor": "A film of tetragonal (P4₂/nmc) HfO₂ (100), 8 cation planes thick, at the polar bulk's lattice, between Ir(110) electrodes", "model": "It's a periodic stack at 0 K, which starts as one domain with abrupt, coherent interfaces, though the search may move their outermost anions. One slab of the electrode joins the film's top to the next image's bottom, which shorts the capacitor. The cell's area is 78.5 Å², each plane has 6 of the film's cations, and the electrodes are strained onto it. Below, the bulk is a crystal that is held at the film's lattice in the plane, and relaxed across it. Unless a change is named, the film starts stoichiometric, with each face ending in half of a plane of O, one for each outermost cation. The face's indices are those of the fluorite's cube, and the fourfold axis lies in the plane, along the polar bulk's long axis. Polarisation is counted from the cubic fluorite's, with every O kept between its two planes of cations.", "method": "Plane-wave PAW DFT in VASP 6.6.1 at 520 eV, with 2 irreducible k-points, Gaussian smearing of 0.15 eV and no spin. For each face the learned potential PET-MAD proposed structures, from a basin-hopping search of the registry and the outermost atoms' places, at one orientation of the electrode. Where it found several low ones, they were ranked by three DFT steps each, in a film of 6 cation planes whose middle was held as in the bulk. The whole stack's atoms and its third cell vector were then relaxed in r²SCAN+rVV10, with PET-MAD proposing the steps. Every other method is a single point on that structure. A barrier is the distance from the Fermi level to the film's band edge, extrapolated to its outermost cations along the straight line of the electrostatic potential at its middle's atoms, whose slope is the field. In a polar (001) fluorite that line is fitted with a tail from each face, which falls to 31% a plane, so its field is the one that the middle would have without the faces' distortions. r²SCAN+rVV10's edges are those of a crystal that repeats the film's middle, on a Γ-centred mesh and without spin–orbit coupling. Each other method's edges are those, moved by its difference from r²SCAN+rVV10 in the bulk. r²SCAN+rVV10, PBEsol, LDA and RPBE, whose gaps are too small, are each self-consistent in the whole stack, as is TASK, whose gap is wider. The values with HSE06's edges keep r²SCAN+rVV10's potential and Fermi level in the stack. The polarisation is the Berry phase of the crystal that repeats the middle, and the displacement field adds the electrons' response to the film's field, by PBEsol's optical permittivity. A layer's offset is null where it lacks a fifth or more of the bulk's anions. A contact is a pair within 1.2 times the sum of its covalent radii, and isn't a bond where anions lie between two metals.", "known_errors": "These ideal interfaces miss our marks against measured ones, which are rough, oxidised and full of defects. Our 52 barriers with HSE06's edges are a mean of 0.6 eV (28%) off, counting three that we couldn't calculate as wholly wrong, and their changes between electrodes 0.47 eV (94%), with 71% of signs right. In GaN the Fermi level always came out too near the valence band, by up to 1.2 eV. In our own tests, HSE06 in the whole stack differed from its edges alone by a mean of 0.15 eV, and by up to 0.7 (25%). An electrode twice as thick moved two stacks' barriers by up to 0.07 eV (3%), and Quantum ESPRESSO matched VASP's PBEsol barriers to a mean of 0.01 eV (under 1%). These energies have no measured values to be checked against. Faces of nearly the same energy can have very different barriers, and the search can miss a lower one. Between HfO₂, Hf₀.₅Zr₀.₅O₂ and ZrO₂ on one electrode, beyond the usual shift between those films, 30% of the barriers differed by over 0.25 eV (14% of their mean), and the worst by 2.5 eV, which can reverse the change on switching. So such a difference may come from the face that was found, and not from the film or electrode.", "numerical_checks": "The relaxation took 8 DFT points, and left a largest force of 0.018 eV/Å. A single point with spin, repeated with a tighter tolerance as it hadn't settled, ended with no moment over 0.05 µB. A finer k-mesh moves PBEsol's barriers by up to 0.006 eV (0.1% of its gap), and the voltage across the film from 0.028 to 0.028 V (by 1%).", "the_film's_bulk": {"lattice": "held at the film's in the plane", "atoms_in_its_cell": 12, "that_cell's_r²SCAN+rVV10_edges_A": [5.221, 5.012, 5.038], "angles_deg": [90.0, 90.0, 90.0], "gaps_eV": {"r²SCAN+rVV10": 5.2, "PBEsol": 4.57, "LDA": 4.48, "RPBE": 4.8, "TASK": 6.04, "HSE06": 6.28}, "the_polar_phase's_r²SCAN+rVV10_polarisation_across_the_film_uC_per_cm2": 54.8, "its_PBEsol_optical_permittivity": 5.0}, "the_electrodes": {"crystal": "fcc Ir", "face": "Ir(110)", "r²SCAN+rVV10_bulk_a_b_c_A": [3.847, 3.847, 3.847], "principal_strains_to_fit_the_film_percent": [-2.3, -4.0], "atomic_planes": 7, "atoms_in_its_first_plane": {"Ir": 8}}, "against_the_polar_film": {"about": "Both capacitors have the same atoms and the polar bulk's lattice in the plane, and each has its own lowest interfaces.", "this_film": "It stays tetragonal.", "the_polar_film": "It stays polar, with 106% of the bulk's polarisation across its middle.", "energy_over_the_polar_capacitor_meV_per_formula_unit": {"r²SCAN+rVV10": 79.0, "PBEsol": 68.0, "LDA": 74.0, "RPBE": 44.0, "the_methods_agree_in_sign": "yes", "PBEsol_on_a_finer_k-mesh": 68.0}, "the_same_for_the_bulk_crystals_in_that_plane_meV_per_formula_unit": {"r²SCAN+rVV10": 90.0, "PBEsol": 83.0, "LDA": 81.0, "RPBE": 84.0}, "what_the_two_interfaces_and_the_field_add_to_that_difference_J_per_m2": {"r²SCAN+rVV10": -0.11, "PBEsol": -0.14, "LDA": -0.07, "RPBE": -0.39}}, "the_film": {"outcome": "It stays tetragonal.", "between_the_outermost_cation_planes_A": 17.64, "barriers_at_the_bottom_and_top_eV": {"HSE06's edges on r²SCAN+rVV10's line-up": {"for_electrons": [2.57, 2.6], "for_holes": [3.62, 3.59]}, "r²SCAN+rVV10": {"for_electrons": [2.2, 2.23], "for_holes": [2.92, 2.89]}, "PBEsol": {"for_electrons": [1.87, 1.89], "for_holes": [2.62, 2.59]}, "LDA": {"for_electrons": [1.77, 1.8], "for_holes": [2.62, 2.59]}, "RPBE": {"for_electrons": [2.04, 2.06], "for_holes": [2.68, 2.65]}, "TASK": {"for_electrons": [2.69, 2.72], "for_holes": [3.26, 3.23]}, "PBEsol_on_a_finer_k-mesh": {"for_electrons": [1.87, 1.9], "for_holes": [2.61, 2.58]}}, "upward_field_in_the_film_MV_per_cm": {"r²SCAN+rVV10": 0.2, "PBEsol": 0.2, "LDA": 0.2, "RPBE": 0.2, "TASK": 0.2}, "r²SCAN+rVV10_in_the_middle": {"upward_polarisation_of_its_structure_at_no_field_uC_per_cm2": -0.7, "upward_displacement_field_uC_per_cm2": -0.6, "strain_across_the_film_percent": 0.3}, "r²SCAN+rVV10_cation_planes_from_the_bottom": {"height_A": [0.0, 2.45, 5.04, 7.56, 10.08, 12.6, 15.18, 17.64], "cations'_offset_above_their_layer's_anions_A": [null, -0.03, 0.01, 0.0, -0.01, -0.02, 0.03, null], "that_offset_in_the_bulk_A": [0.0, 0.0, 0.0, 0.0, 0.0, 0.0, 0.0, 0.0], "states_at_the_Fermi_level_per_eV_and_cation": [0.079, 0.0034, 0.00032, 2.7e-05, 2.6e-05, 0.00032, 0.0035, 0.078], "cations'_mean_Bader_charge_e": [2.52, 2.65, 2.66, 2.66, 2.66, 2.66, 2.65, 2.52]}, "r²SCAN+rVV10_interfaces": {"bottom": {"outermost_cations_to_the_electrode's_first_plane_A": 2.71, "that_plane's_buckling_A": 0.31, "outermost_non-metals'_heights_beyond_those_cations_A": {"O": [0.84, 0.84, 0.95, 0.96, 0.98, 1.0]}, "contacts_from_the_film_to_the_electrode": [{"pair": "O–Ir", "per_nm2": 7.6, "shortest_and_mean_A": [2.0, 2.04]}, {"pair": "Hf–Ir", "per_nm2": 15.3, "shortest_and_mean_A": [2.77, 3.15]}], "the_film_is_reconstructed_here": "Its atoms under the outermost cations lie up to 0.5 Å from the bulk's sites.", "Bader_charge_of_the_electrode's_nearer_half_e_per_nm2": -0.06, "outermost_non-metals'_mean_Bader_charges_e": {"O": -1.18}, "search": "PET-MAD relaxed 192 structures, and DFT tried 4. In J/m² over the chosen one they had 0.00, 0.05, 0.10, 0.15 in r²SCAN+rVV10, roughly, and 0.00, 0.07, 0.11, 0.13 on PET-MAD."}, "top": {"outermost_cations_to_the_electrode's_first_plane_A": 2.71, "that_plane's_buckling_A": 0.31, "outermost_non-metals'_heights_beyond_those_cations_A": {"O": [0.84, 0.84, 0.96, 0.96, 0.99, 1.01]}, "contacts_from_the_film_to_the_electrode": [{"pair": "O–Ir", "per_nm2": 7.6, "shortest_and_mean_A": [1.99, 2.04]}, {"pair": "Hf–Ir", "per_nm2": 15.3, "shortest_and_mean_A": [2.78, 3.15]}], "the_film_is_reconstructed_here": "Its atoms under the outermost cations lie up to 0.5 Å from the bulk's sites.", "Bader_charge_of_the_electrode's_nearer_half_e_per_nm2": -0.04, "outermost_non-metals'_mean_Bader_charges_e": {"O": -1.18}, "search": "PET-MAD relaxed 192 structures, and DFT tried 4. In J/m² over the chosen one they had 0.00, 0.07, 0.09, 0.15 in r²SCAN+rVV10, roughly, and 0.00, 0.08, 0.12, 0.14 on PET-MAD."}}, "r²SCAN+rVV10_structure": {"formula": "O96Hf48Ir56", "cell_A": [[5.221, 0.0, 0.0], [0.0, 15.035, 0.0], [2.646, 5.011, 31.346]], "only_these_atoms_are_printed": "those from 0.7 Å inside the outermost cations' planes to 3.7 Å outside", "atoms_x_y_z_A": "Ir 1.06 8.77 -2.82; Ir 3.67 8.79 -2.82; Ir 3.70 12.51 -2.80; Ir 1.09 5.02 -2.78; Ir 1.08 12.49 -2.73; Ir 3.69 5.04 -2.72; Ir 1.07 1.22 -2.52; Ir 3.68 1.29 -2.51; O 3.89 13.37 -1.00; O 0.95 11.37 -0.98; O 3.56 6.14 -0.96; O 1.27 4.18 -0.95; O 3.68 9.17 -0.84; O 1.07 8.31 -0.84; Hf 4.65 0.10 -0.20; Hf 2.03 2.42 -0.17; Hf 2.36 12.48 -0.02; Hf 4.96 5.06 0.04; Hf 0.16 9.85 0.17; Hf 2.74 7.65 0.18; Hf 2.77 14.89 17.46; Hf 0.19 12.69 17.47; Hf 5.00 2.46 17.60; Hf 2.39 10.06 17.65; Hf 2.07 5.09 17.80; Hf 4.69 7.42 17.84; O 1.10 14.23 18.48; O 3.72 13.37 18.48; O 1.31 3.33 18.59; O 3.59 1.37 18.60; O 0.99 11.18 18.62; O 3.92 9.17 18.65; Ir 1.11 6.30 20.15; Ir 3.72 6.23 20.16; Ir 3.73 2.47 20.36; Ir 1.12 10.06 20.37; Ir 1.12 2.50 20.42; Ir 3.74 10.03 20.44; Ir 1.10 13.79 20.46; Ir 3.70 13.77 20.46"}}, "run_times": ["r²SCAN+rVV10 relaxation of the film's bulk crystal in VASP, 2 runs (12 atoms): 265 to 678 s each on 32 vCPUs (AMD EPYC).", "r²SCAN+rVV10, PBEsol, LDA, RPBE, TASK band edges of the film's bulk crystal in VASP, 2 runs (12 atoms): 100 to 105 s each on 32 vCPUs (AMD EPYC).", "HSE06 band edges of the film's bulk crystal in VASP, 2 runs (12 atoms): 1,671 to 2,167 s each on 32 vCPUs (AMD EPYC).", "r²SCAN+rVV10 Berry phases and PBEsol optical permittivity of the film's bulk crystal in VASP (12 atoms): 1,045 s on 32 vCPUs (AMD EPYC).", "r²SCAN+rVV10 relaxation of an electrode's bulk crystal in VASP (4 atoms): 359 s on 16 vCPUs (AMD EPYC).", "search for an interface's structure with the learned potential PET-MAD, 4 runs (128 atoms): 597 to 889 s each on 32 vCPUs (AMD EPYC, Intel Xeon).", "first relaxation of a capacitor with the learned potential PET-MAD, 16 runs (164 to 200 atoms): 12 to 21 s each on 8 vCPUs (AMD EPYC, Intel Xeon).", "r²SCAN+rVV10 relaxation of a capacitor in VASP, with steps from PET-MAD, 16 runs (164 to 200 atoms): 1,749 to 5,420 s each on 32 vCPUs (AMD EPYC, Intel Xeon).", "r²SCAN+rVV10 single point of a capacitor in VASP, with Bader charges by critic2, 2 runs (200 atoms): 1,694 to 2,236 s each on 32 vCPUs (AMD EPYC, Intel Xeon).", "PBEsol, LDA, RPBE single points of a capacitor in VASP, 2 runs (200 atoms): 1,986 to 2,947 s each on 32 vCPUs (Intel Xeon).", "PBEsol single point of a capacitor in VASP, 2 runs (200 atoms): 2,257 to 2,813 s each on 32 vCPUs (AMD EPYC).", "r²SCAN+rVV10 single point of a capacitor with spin in VASP, 2 runs (200 atoms): 2,253 to 2,846 s each on 32 vCPUs (AMD EPYC).", "tighter r²SCAN+rVV10 single point of a capacitor with spin in VASP (200 atoms): 4,039 s on 32 vCPUs (AMD EPYC).", "TASK single point of a capacitor in VASP, 2 runs (200 atoms): 2,054 to 2,231 s each on 32 vCPUs (AMD EPYC, Intel Xeon).", "r²SCAN+rVV10 band edges and Berry phase of a crystal that repeats the film's middle in VASP, 2 runs (12 atoms): 106 to 108 s each on 32 vCPUs (AMD EPYC)."]}